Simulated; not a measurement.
{"title": "S (adatom) + Si (top layer) → S (top layer) + Si (adatom), on Si(001)-2×1, strained by +3.0% in its plane", "sort": "incorporation of an adatom", "process": "epitaxy on Si from the vapour, or its doping, pretreatment or contamination", "equation": "S (adatom) + Si (top layer) → S (top layer) + Si (adatom)", "surface": "Si(001)-2×1, strained by +3.0% in its plane: rows of dimers, eight to a cell. It is clean.", "series": [{"series": "incorporation of an adatom, as the dopant changes (crystal: Si; face: (001)-2×1; cover: none; strain: strained by +3.0% in its plane)", "what_changes": "the dopant", "here": "S"}, {"series": "incorporation of an adatom, as the strain changes (dopant: S; crystal: Si; face: (001)-2×1; cover: none)", "what_changes": "the strain", "here": "strained by +3.0% in its plane"}], "method": {"slab": "The slab has 7 atomic layers, and was built, before its strain, at the bulk's r²SCAN+rVV10 lattice constants. Its lowest two layers are held, as is the underside's ending of H. The top's reconstruction and cover were chosen, and weren't tested against others. For this record DFT relaxed all but the 64 held atoms of the slab's 145 (Si₁₁₂H₃₂S), in a periodic cell of 15.84 by 15.84 Å at 90° (2.51 nm²) that is 22.5 Å high.", "dft": "Plane-wave PAW DFT in our DFT code, with a cutoff of 510 eV (around which the plane waves fade out), the single k-point (0.25, 0.25), Gaussian smearing of 0.02 eV and a dipole correction. Structures were converged on r²SCAN+rVV10's own forces, to 0.03 eV/Å unless a doubt says otherwise, by our optimiser, in which a learned potential only chooses the next point. Each energy is then a single point with a search for lower electronic states, magnetic ones included. The values in HSE06-D3(BJ), rev-vdW-DF2 and RPBE are such single points on r²SCAN+rVV10's structures, and not those methods' own minima or saddles. RPBE has no dispersion term, so can put a state that dispersion binds, as it does a large adsorbed molecule, far too high.", "search": "Where a state's sites or forms were searched, that was done with the potential PET-MAD (PET-MAD-S 1.6, learned from r²SCAN without spin), with D3(BJ) added. DFT relaxed the lowest few, and its lowest is given, passing over any that were seen to have split or swapped atoms. A lower form may exist."}, "known_errors": ["This sort of energy hasn't been checked against measurements.", "On our structures, mostly of non-metals, VASP's single points repeated 133 of r²SCAN+rVV10's barriers to 0.008 eV on average (1% of their mean size), and 159 reaction energies to 0.012 eV (1%). A finer k-mesh moved such values by under 0.01 eV on average (under 1%), and by 0.17 eV at most.", "Energies are electronic ones, extrapolated to no smearing, with no zero-point, thermal or entropy terms and no spin–orbit coupling. They hold for this slab and coverage, and the slab's size wasn't varied for this case."], "doubts": ["Some of these results are doubtful; see the notes after them."], "values": [{"quantity": "incorporation energy", "definition": "The change in energy as an adatom of S and one Si atom of the top layer swap roles, which is negative where that is favoured. Each adatom is in the lowest place that was found near the site, other than those in which it enters the lattice, which can be lower. No path between the two was calculated.", "eV": {"r²SCAN+rVV10": 0.85, "HSE06-D3(BJ)": 0.96}}], "states": {"about": "All of these are r²SCAN+rVV10's, unless a key names another method. An atom's number is its place in the cell, and a bonded neighbour is any atom within about 1.3 times the sum of the covalent radii, which at a saddle can be a mere contact. Bader's charges are left out where their basins were doubtful, and on a slab with covalent bonds between like atoms, where their signs can mislead. Löwdin's are on another scale, and are too positive by the electrons that their orbitals miss, as their mean shows. Atoms' moments are Hirshfeld's. A slab's gap and edges are those of the whole thin slab at its k-points, surface states and underside included, so they aren't the material's own. Those points omit Γ, so they can overstate even the slab's gap, and serve only to compare states. The dipole is the whole cell's, and is positive where its positive end is on top.", "each": [{"state": "S as an adatom", "formula": "Si₁₁₂H₃₂S", "forms_relaxed_by_dft": 3, "bonded_neighbours_Å": {"S145": "Si7 2.16, Si8 2.19", "Si11": "Si12 2.31, Si27 2.35, Si23 2.35"}, "loewdin_charges_e": {"S145": -0.23, "Si11": 0.21, "mean of all atoms": 0.04}, "gap_eV": {"r²SCAN+rVV10": 0.33, "HSE06-D3(BJ)": 0.69}, "band_edges_from_the_vacuum_eV": {"r²SCAN+rVV10": {"highest_filled": -5.24, "lowest_empty": -4.9}, "HSE06-D3(BJ)": {"highest_filled": -5.4, "lowest_empty": -4.72}}, "dipole_e_Å": -0.37, "positions_Å": "Si7 8.84 3.96 14.57; Si8 11.15 3.96 14.59; Si11 8.97 7.98 14.34; Si12 11.18 7.93 14.97; Si23 8.02 5.96 13.60; Si27 8.05 10.02 13.64; S145 9.95 3.96 16.42"}, {"state": "S in the top layer, and the Si atom that it displaced as an adatom nearby", "formula": "Si₁₁₂H₃₂S", "forms_relaxed_by_dft": 8, "bonded_neighbours_Å": {"Si145": "Si12 2.34, Si8 2.37, Si24 2.40", "S11": "Si12 2.33, Si27 2.34, Si23 2.40"}, "loewdin_charges_e": {"Si145": -0.01, "S11": -0.15, "mean of all atoms": 0.04}, "moments_muB": {"cell": 0.0, "Si4": 0.3, "Si3": -0.27}, "gap_eV": {"r²SCAN+rVV10": 0.22, "HSE06-D3(BJ)": 0.51}, "band_edges_from_the_vacuum_eV": {"r²SCAN+rVV10": {"highest_filled": -5.08, "lowest_empty": -4.86}, "HSE06-D3(BJ)": {"highest_filled": -5.18, "lowest_empty": -4.68}}, "dipole_e_Å": -0.33, "positions_Å": "Si8 10.83 4.18 14.76; S11 8.57 7.90 14.64; Si12 10.89 7.73 14.74; Si23 8.06 5.84 13.53; Si24 11.84 5.96 13.38; Si27 8.08 9.91 13.54; Si145 12.02 5.96 15.78"}]}, "notes_on_the_results": {"doubts": ["In at least one state a bare dimer is flat, with opposed spins, where the clean face's are buckled. "]}, "run_times": ["relaxations with the learned potential PET-MAD and D3(BJ), 2 runs (145 atoms): 173 to 374 s each on 8 vCPUs (Intel Xeon).", "r²SCAN+rVV10 relaxation in our DFT code, with the learned potential PET-MAD choosing the steps, 14 runs (145 atoms): 87 to 984 s each on 16 vCPUs (AMD EPYC, Intel Xeon).", "r²SCAN+rVV10 single point in our DFT code, with a search for lower electronic states, 14 runs (145 atoms): 234 to 1,396 s each on 16 vCPUs (AMD EPYC, Intel Xeon, Intel Xeon 6975P-C).", "rev-vdW-DF2 single point in our DFT code, with a search for lower electronic states, 2 runs (145 atoms): 64 to 142 s each on 16 vCPUs (AMD EPYC).", "RPBE single point in our DFT code, with a search for lower electronic states, 2 runs (145 atoms): 105 to 144 s each on 16 vCPUs (AMD EPYC, Intel Xeon).", "HSE06-D3(BJ) single point in our DFT code, with a search for lower electronic states (145 atoms): 469 s on 16 vCPUs (AMD EPYC).", "HSE06-D3(BJ) single point in our DFT code, with a search for lower electronic states (145 atoms): 31 s on one H100."]}